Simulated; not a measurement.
{"reaction": "AlH(CH3)2 + (CH3)2NNH2 → Al(CH3N(CH3)NH)(CH3)2 + H2", "what": "Protolysis in the gas: the CH3N(CH3)NH of (CH3)2NNH2 takes the place of H on Al, and that leaves with its H.", "about": "One reaction of two uncharged molecules in the gas. The first is a precursor for atomic layer or chemical vapour deposition, a fragment of one or the product of its earlier exchanges, and the other a co-reactant, etchant, by-product or radical that it may meet. Such reactions run where doses overlap, and are only analogues of those on a surface. The reaction was listed by rule, so the same pair may react faster in another way, and its molecules may never have been made. Each is taken as a monomer, though some, such as BH3 and many of Al's, dimerise. Formulas show which atoms are joined, and no multiple bonds.", "method": {"program": "PySCF 2.15.1, in Gaussian basis sets with density fitting. Elements beyond Kr have scalar-relativistic core potentials, and lighter ones no relativity.", "search": "The learned potential OrbMol-v2 searched each molecule's shapes, conformers and spins. It sought the path from random guesses with the bonds half made, and by drawing the free molecules together, and followed each saddle down on both sides. Isomers of one complex are taken to interconvert freely.", "structures": "The lowest few forms of each molecule and the lowest path's saddles were relaxed in ωB97X-D3(BJ), in def2-TZVP with def2-SVP on C and H. So were that path's intermediates, and the reactants' complex and the deepest one where the potential binds them by over 34 kJ/mol, in one whole spin. That functional also gave the harmonic vibrations (by finite differences), the dipoles, the Mayer bond orders and the Hirshfeld charges, whose free atoms are spherical, spin-restricted Hartree–Fock ones.", "energies": "Single points on those structures in def2-TZVPD, with no counterpoise correction. ωB97M-V is the main method, and each molecule has the spin that is lowest in it. Open shells are unrestricted, and so is a singlet saddle, pair's complex or molecule with a partly filled d shell, where ωB97X-D3(BJ) finds that lower. Those states were tested for stability only in that functional, from which the others start. The d⁰ molecules of Cr, Ru and Os were tested too, unless a doubt says otherwise, but are taken as open shells only where all four functionals prefer that by 8 kJ/mol or more, since exact exchange favours it. Other singlet molecules are restricted and untested. r²SCAN has no exact exchange, and usually puts barriers too low. Spin–orbit coupling is left out, but for the levels of free O, OH and halogen atoms, which are from separate first-order PBE0 runs in our DFT code.", "CCSD(T)": "On restricted Hartree–Fock orbitals with a frozen core, in def2-TZVPP, plus MP2's change on going to def2-QZVPP. It isn't extrapolated to a complete basis. Transition metals' outer s and p shells, and the d shells of Ga to Br and In to I, are correlated in these valence bases with no counterpoise correction, which overbinds their saddles and complexes (by up to 26 kJ/mol, or 39%, in a few tests in MP2).", "thermal_terms": "Ideal gases at 1 bar, of rigid rotors with unscaled harmonic vibrations, each in one conformer. The entropy of modes under about 100 cm⁻¹ is damped by Grimme's formula. All the methods share these terms.", "rates": "Transition-state theory from the free reactants over each saddle, with Eckart's tunnelling. That is in series with their meeting, as hard spheres 5 Å across, and with the products' parting, by detailed balance with such a meeting (or for a single product, with its falling apart at kT/h). They're forward rates, in the limit of high pressure, with any complex in a steady state. An error of 10 kJ/mol changes one eightfold at 300 °C. The shared entropies' error can be tenfold too, and isn't in the spread."}, "known_errors": ["Against measurements on small molecules, ωB97M-V missed three of our five marks. Its reaction enthalpies are off by 7 kJ/mol on average (8%) in 27 cases with no transition metal, which passed, and by 20 (24%) in 14 with one, which missed. Its 16 rates of abstraction are off threefold on average, which passed. Its 12 other rates are off twentyfold, and their changes between like cases by 106%, which missed. The worst are its only two of transition metals: Ti(NMe2)4 with NH3 is ten million times too slow, for no known reason, and Fe(CO)4 with H2, which changes spin, 20,000 times too fast. Its 20 activation energies are off by 7 kJ/mol (42%), which missed. In that order CCSD(T), which lacks that Ti case, is off by 6%, 16%, elevenfold, eightfold and 21%. Four more cases have no calculated rate. Nearly all the rates are of silanes and germanes, and none is of Mo, W, Ru, Rh or Ir, nor of an exchange between centres, a silylation, an addition to an oxo or a transfer of O.", "In 47 random cases with a rate, most of them small, a separate search from other random starts gave one over ten times higher in 1 (2%), by 300,000 times, and over ten times lower in 2.", "DFT refines only the potential's lowest saddle for a stage, unless that fails. "], "molecules": {"AlH(CH3)2": {"spin": "singlet", "reacting_bonds": ["Al–H 1.59 Å, order 0.94"], "charges_e": ["Al +0.55"], "dipole_D": 0.75, "symmetry_number": 2}, "(CH3)2NNH2": {"spin": "singlet", "reacting_bonds": ["H–N 1.01 Å, order 0.99"], "dipole_D": 1.7, "symmetry_number": 1}, "Al(CH3N(CH3)NH)(CH3)2": {"spin": "singlet", "reacting_bonds": ["Al–N 1.84 Å, order 0.86; summed over that group's 2 donor atoms, 1.35"], "charges_e": ["Al +0.50"], "dipole_D": 2.86, "symmetry_number": 1}, "H2": {"spin": "singlet", "reacting_bonds": ["H–H 0.76 Å, order 1.00"], "dipole_D": 0.0, "symmetry_number": 2}}, "reaction_enthalpy_at_298_K_kJ_mol": {"ωB97M-V": -94.8, "PW6B95-D3(BJ)": -96.3, "PBE0-D3(BJ)": -89.3, "r²SCAN-D4": -102.8, "CCSD(T)": -101.1, "range": "13.5 kJ/mol, 14% of their mean size", "signs": "agree"}, "of_which_zero_point_kJ_mol": -16.3, "reaction_entropy_at_298_K_J_mol_K": -58.5, "ωB97M-V_reaction_free_energy_at_1_bar_kJ_mol": {"100 °C": -72.9, "200 °C": -67.5, "300 °C": -62.5, "400 °C": -57.7}, "paths": [{"whole_spin": "singlet", "tries": 128, "path": "The lowest found. A lower one may exist.", "stages": [{"saddle_between": "the reactants' complex and the products' complex, by descents on the potential, whose saddle is like this one", "imaginary_mode_cm-1": "1264i", "enthalpy_over_the_free_reactants_at_298_K_kJ_mol": {"ωB97M-V": -2.4, "PW6B95-D3(BJ)": -4.5, "PBE0-D3(BJ)": -14.8, "r²SCAN-D4": -25.4, "CCSD(T)": -1.5, "range": "23.9 kJ/mol, 246% of their mean size", "signs": "too near zero to tell"}, "of_which_zero_point_kJ_mol": -4.0, "entropy_at_298_K_J_mol_K": -181.9, "parting": ["Al–H 1.83 Å, order 0.45", "H–N 1.39 Å, order 0.28"], "forming": ["Al–N 1.92 Å, order 0.69; summed over that group's 2 donor atoms, 0.73", "H–H 1.01 Å, order 0.48"], "other_bonds_between_the_two": ["Al–H 1.80 Å, order 0.23"], "charge_on_the_first_reactants_atoms_e": -0.01, "structure_Å": "Al 0.00 0.00 0.00; C 0.17 -1.93 -0.21; H -0.26 -2.27 -1.17; H -0.38 -2.47 0.59; H 1.22 -2.25 -0.17; C -1.68 1.00 -0.05; H -2.33 0.72 0.80; H -2.25 0.81 -0.97; H -1.51 2.09 0.02; H 1.14 0.86 -1.15; C 3.54 1.01 1.74; H 3.75 1.56 0.82; H 3.37 1.74 2.56; H 4.43 0.41 2.00; N 2.40 0.13 1.54; C 2.11 -0.68 2.72; H 2.99 -1.29 2.97; H 1.27 -1.35 2.50; H 1.85 -0.06 3.60; N 1.27 0.87 1.15; H 1.03 1.61 1.82; H 1.39 1.12 -0.21"}], "lowest_complexes_found": [{"what": "the reactants' complex", "enthalpy_over_the_free_reactants_at_298_K_kJ_mol": {"ωB97M-V": -118.9, "PW6B95-D3(BJ)": -115.1, "PBE0-D3(BJ)": -117.1, "r²SCAN-D4": -120.3, "range": "5.2 kJ/mol, 4% of their mean size", "signs": "agree"}, "entropy_at_298_K_J_mol_K": -187.9, "parting": ["Al–H 1.62 Å, order 0.91", "H–N 1.02 Å, order 0.97"], "forming": ["Al–N 2.08 Å, order 0.46", "H–H 2.19 Å, order 0.03"], "charge_on_the_first_reactants_atoms_e": -0.31}]}], "rates": {"°C": [100, 200, 300, 400], "log10_rate_constant_cm3_per_molecule_and_s": {"ωB97M-V": [-15.8, -15.7, -15.6, -15.4], "PW6B95-D3(BJ)": [-15.3, -15.3, -15.2, -15.1], "PBE0-D3(BJ)": [-13.9, -14.1, -14.3, -14.3], "r²SCAN-D4": [-12.4, -13.0, -13.3, -13.5], "CCSD(T)": [-15.8, -15.7, -15.5, -15.4], "range": [3.4, 2.7, 2.3, 1.9]}, "ωB97M-V_log10_chance_per_collision": [-6.4, -6.3, -6.3, -6.2], "ωB97M-V_limited_at_300_°C_by": "a saddle", "ωB97M-V_tunnelling_factor_at_the_highest_saddle": [0.66, 0.69, 0.71, 0.73]}, "run_times": ["search over shapes, conformers and spins, with the learned potential OrbMol-v2, 4 runs (2 to 20 atoms): 12 to 79 s each on 4 vCPUs (AMD EPYC, Intel Xeon).", "ωB97X-D3(BJ) relaxations and vibrations, and single points in four functionals, in PySCF, 3 runs (2 to 12 atoms): 8 to 291 s each on 4 vCPUs (AMD EPYC).", "ωB97X-D3(BJ) relaxations and vibrations, and single points in four functionals, in PySCF (20 atoms): 922 s on 8 vCPUs (AMD EPYC).", "search for a reaction's path, with the learned potential OrbMol-v2, 2 runs (22 atoms): 648 to 789 s each on 16 vCPUs (AMD EPYC).", "ωB97X-D3(BJ) saddle search and vibrations, and single points in four functionals, in PySCF (22 atoms): 804 s on 8 vCPUs (AMD EPYC).", "ωB97X-D3(BJ) relaxation of a complex, its vibrations, and single points in four functionals, in PySCF (22 atoms): 1,026 s on 8 vCPUs (AMD EPYC).", "CCSD(T) in a triple-zeta basis, and MP2 in that and a quadruple-zeta one, in PySCF (22 atoms): 2,125 s on 32 vCPUs (AMD EPYC).", "CCSD(T) in a triple-zeta basis, and MP2 in that and a quadruple-zeta one, in PySCF, 2 runs (2 to 10 atoms): 4 to 158 s each on 4 vCPUs (AMD EPYC).", "CCSD(T) in a triple-zeta basis, and MP2 in that and a quadruple-zeta one, in PySCF (12 atoms): 357 s on 8 vCPUs (AMD EPYC).", "CCSD(T) in a triple-zeta basis, and MP2 in that and a quadruple-zeta one, in PySCF (20 atoms): 2,968 s on 16 vCPUs (AMD EPYC)."]}